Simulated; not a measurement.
{"formula": "Y2In3Si", "space_group": "Pmm2", "property": "Bader charges", "method": {"name": "r²SCAN, with Bader's analysis of the density", "program": "our DFT code", "known_error": "In our tests on over 100 crystals, our DFT code's and VASP's mean charges of an element differed by 0.01 e in the median, and by about 0.3 e at most, in perchlorates, where our DFT code's match a calculation with all the electrons."}, "notes": ["Sites are numbered by element in the order of the structure's list, and are given only where an element's atoms differ by 0.05 e or more.", "A Bader charge is not an oxidation state: in a salt it's usually smaller, and in an alloy it also counts how the atoms share the space.", "Our own script averages the atoms' charges, and gives any maximum of the density on a bond between two like atoms of a non-metal or metalloid to those atoms.", "Electrons between the atoms, as in an electride, count as an atom's unless the density has a maximum there."], "values": {"mean_charges_e": {"Y": 1.53, "In": -0.65, "Si": -1.1}, "charges_of_unlike_sites_e": {"In1": -0.65, "In2": -0.71, "In3": -0.6}, "mean_basin_volumes_Å3": {"Y": 17.9, "In": 27.9, "Si": 25.5}}, "structure": {"cell": {"a": 3.901, "b": 4.639, "c": 8.018}, "sites": [["Y", "1a", 0, 0, 0], ["Y", "1b", 0, 0.5, 0.4577], ["In", "1c", 0.5, 0, 0.3079], ["In", "1c", 0.5, 0, 0.6503], ["In", "1d", 0.5, 0.5, 0.8315], ["Si", "1d", 0.5, 0.5, 0.1551]], "relaxed_in": "r²SCAN", "starting_structure": "a guess, made by putting other elements into a known structure and scaling its cell"}, "ground_state": {"method": "r²SCAN", "program": "our DFT code", "energy_above_hull_meV_per_atom": 197, "magnetic_order": "none"}, "run_times": {"this_property": ["Our DFT code, r²SCAN single point with Bader charges (6 atoms, 594 k-points): 26 s on 4 vCPUs (AMD EPYC)."]}}